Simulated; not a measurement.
{"series": "Ideal strengths of Na3As-type IrAl3", "what_changes": "the load", "about": "These values are gathered from the members' own records, and the series may have further members that aren't given here. A pair of members is compared in the methods that have both. The methods disagree on it if two put it in opposite orders, each by more than any stated margin, and it's otherwise too close to tell if one is within that margin. Signs are counted likewise. A percentage is null where the mean size is within the margin. Agreement between methods doesn't show that they're right.", "quantities": [{"quantity": "the peak stress, in GPa", "methods_and_checks": [{"for": ["tension along [0 0 0 1]", "tension along [1 0 -1 0]", "tension along [2 -1 -1 0]"], "about": "The ideal strength is the first peak of the true stress against the engineering strain, along a path that keeps the cell's periodicity and the symmetry that the load leaves. It is an upper bound for a crystal with no defects, and real ones usually fail far below it. Each functional followed its own path in VASP 6.6.1 (a patched build). On the cases calculated so far, the main method missed its check against published measurements, most of them taken from abstracts or at second hand: the limit in tension should be at least the strength of the best whiskers, nanowires and sheets, and was 2.4 times that at the median of 31 axes. But it was over 10% below in 5, mostly fcc metals along [1 1 0], whose measurements are themselves doubtful. Over all, the order was right in 84% of the pairs whose measurements differ by over 30%."}, {"for": ["shear on (0 0 0 1) along [-1 2 -1 0]", "shear on (0 1 -1 0) along [2 -1 -1 0]", "shear on (1 1 -2 0) along [1 -1 0 0]"], "about": "The ideal strength is the first peak of the true stress against the engineering strain, along a path that keeps the cell's periodicity and the symmetry that the load leaves. It is an upper bound for a crystal with no defects, and real ones usually fail far below it. Each functional followed its own path in VASP 6.6.1 (a patched build). On the cases calculated so far, the main method missed its check against published measurements, most of them taken from abstracts or at second hand: a crystal's lowest limit in shear differed from the stress at an indenter's first pop-in by 38% (1.9 GPa) at the median of 22 crystals, and was the higher in 12, and the order was right in 83% of the pairs whose measurements differ by over 30%."}], "members": [{"member": "tension along [0 0 0 1]", "r2SCAN": 26.7, "PBEsol": 25.0, "RPBE": 22.2}, {"member": "tension along [1 0 -1 0]", "r2SCAN": 12.4, "PBEsol": 9.24, "RPBE": 7.88}, {"member": "tension along [2 -1 -1 0]", "note": "In r²SCAN the path becomes unstable at about 4.2% strain and 6.46 GPa, which is 28% of its highest stress, by a soft phonon at q = (0, 0.5, 0). Beyond that the crystal would leave this path. It may fail there, or turn into a less symmetric form that carries more, which wasn't followed.", "r2SCAN": 22.8, "PBEsol": 21.3, "RPBE": 18.6}, {"member": "shear on (0 0 0 1) along [-1 2 -1 0]", "note": "In r²SCAN the path becomes unstable at about 19.6% strain and 9.85 GPa, which is 90% of its highest stress, by a long elastic wave that runs along about (0, -1, 0) in x, y and z and moves the atoms along (0.9, 0, 0.5). Beyond that the crystal would leave this path. It may fail there, or turn into a less symmetric form that carries more, which wasn't followed.", "r2SCAN": 11.0, "PBEsol": 9.59, "RPBE": 8.4}, {"member": "shear on (0 1 -1 0) along [2 -1 -1 0]", "r2SCAN": 11.5, "PBEsol": 8.4, "RPBE": 7.35}, {"member": "shear on (1 1 -2 0) along [1 -1 0 0]", "r2SCAN": 8.68, "PBEsol": 6.36, "RPBE": 5.49}], "agreement": {"margin": 0.2, "all methods": {"on_each_member's_sign": {"agree": 6, "disagree": 0}, "on_each_pair's_order": {"agree": 13, "disagree": 2}}, "PBEsol against r2SCAN": {"on_each_member's_sign": {"agree": 6, "disagree": 0}, "on_each_pair's_order": {"agree": 13, "disagree": 2}, "mean_difference": -2.2, "mean_absolute_difference_as_percent_of_the_mean_size": 14.2, "mean_absolute_difference_in_changes_between_members_as_percent_of_their_mean_size": 11.2}, "RPBE against r2SCAN": {"on_each_member's_sign": {"agree": 6, "disagree": 0}, "on_each_pair's_order": {"agree": 13, "disagree": 2}, "mean_difference": -3.86, "mean_absolute_difference_as_percent_of_the_mean_size": 24.9, "mean_absolute_difference_in_changes_between_members_as_percent_of_their_mean_size": 10.7}}}, {"quantity": "the strain at the peak, in per cent", "methods_and_checks": [{"for": ["tension along [0 0 0 1]", "tension along [1 0 -1 0]", "tension along [2 -1 -1 0]"], "about": "The ideal strength is the first peak of the true stress against the engineering strain, along a path that keeps the cell's periodicity and the symmetry that the load leaves. It is an upper bound for a crystal with no defects, and real ones usually fail far below it. Each functional followed its own path in VASP 6.6.1 (a patched build). On the cases calculated so far, the main method missed its check against published measurements, most of them taken from abstracts or at second hand: the limit in tension should be at least the strength of the best whiskers, nanowires and sheets, and was 2.4 times that at the median of 31 axes. But it was over 10% below in 5, mostly fcc metals along [1 1 0], whose measurements are themselves doubtful. Over all, the order was right in 84% of the pairs whose measurements differ by over 30%."}, {"for": ["shear on (0 0 0 1) along [-1 2 -1 0]", "shear on (0 1 -1 0) along [2 -1 -1 0]", "shear on (1 1 -2 0) along [1 -1 0 0]"], "about": "The ideal strength is the first peak of the true stress against the engineering strain, along a path that keeps the cell's periodicity and the symmetry that the load leaves. It is an upper bound for a crystal with no defects, and real ones usually fail far below it. Each functional followed its own path in VASP 6.6.1 (a patched build). On the cases calculated so far, the main method missed its check against published measurements, most of them taken from abstracts or at second hand: a crystal's lowest limit in shear differed from the stress at an indenter's first pop-in by 38% (1.9 GPa) at the median of 22 crystals, and was the higher in 12, and the order was right in 83% of the pairs whose measurements differ by over 30%."}], "members": [{"member": "tension along [0 0 0 1]", "r2SCAN": 15.0, "PBEsol": 15.0, "RPBE": 13.8}, {"member": "tension along [1 0 -1 0]", "r2SCAN": 12.5, "PBEsol": 11.9, "RPBE": 11.2}, {"member": "tension along [2 -1 -1 0]", "note": "In r²SCAN the path becomes unstable at about 4.2% strain and 6.46 GPa, which is 28% of its highest stress, by a soft phonon at q = (0, 0.5, 0). Beyond that the crystal would leave this path. It may fail there, or turn into a less symmetric form that carries more, which wasn't followed.", "r2SCAN": 22.5, "PBEsol": 25.0, "RPBE": 25.0}, {"member": "shear on (0 0 0 1) along [-1 2 -1 0]", "note": "In r²SCAN the path becomes unstable at about 19.6% strain and 9.85 GPa, which is 90% of its highest stress, by a long elastic wave that runs along about (0, -1, 0) in x, y and z and moves the atoms along (0.9, 0, 0.5). Beyond that the crystal would leave this path. It may fail there, or turn into a less symmetric form that carries more, which wasn't followed.", "r2SCAN": 28.0, "PBEsol": 28.0, "RPBE": 28.0}, {"member": "shear on (0 1 -1 0) along [2 -1 -1 0]", "r2SCAN": 21.9, "PBEsol": 19.7, "RPBE": 19.2}, {"member": "shear on (1 1 -2 0) along [1 -1 0 0]", "r2SCAN": 19.2, "PBEsol": 17.5, "RPBE": 17.5}], "agreement": {"margin": 2.0, "all methods": {"on_each_member's_sign": {"agree": 6, "disagree": 0}, "on_each_pair's_order": {"agree": 13, "disagree": 0, "too_close_to_tell": 2}}, "PBEsol against r2SCAN": {"on_each_member's_sign": {"agree": 6, "disagree": 0}, "on_each_pair's_order": {"agree": 14, "disagree": 0, "too_close_to_tell": 1}, "mean_difference": -0.333, "mean_absolute_difference_as_percent_of_the_mean_size": 5.9, "mean_absolute_difference_in_changes_between_members_as_percent_of_their_mean_size": 28.4}, "RPBE against r2SCAN": {"on_each_member's_sign": {"agree": 6, "disagree": 0}, "on_each_pair's_order": {"agree": 13, "disagree": 0, "too_close_to_tell": 2}, "mean_difference": -0.733, "mean_absolute_difference_as_percent_of_the_mean_size": 7.9, "mean_absolute_difference_in_changes_between_members_as_percent_of_their_mean_size": 30.4}}}]}